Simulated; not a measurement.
{"material": "Fm-3m Pt(111) on P6₃mc AlN(11-20)", "family": "metals on semiconductors and insulators", "design": {"substrate": "AlN", "film": "Pt", "fit": 1}, "method": "One abrupt interface between two stoichiometric slabs in vacuum, at 0 K, with the film strained to the substrate. Indices are on the axes of each space group's standard setting. Each crystal was relaxed beforehand in r²SCAN+rVV10 in VASP. The learned potential PET-MAD ranked its faces and endings, and with D3 chose the arrangement, and but for magnetic metals and some other magnets set the film's thinning and inner displacements and each slab's far face, which DFT holds as they are. r²SCAN+rVV10 in our DFT code (PAW, 480 eV, dipole correction) relaxed up to 6 Å on each side of the interface, and the same atoms of each slab alone, for up to three pairs of endings. The values are those of the pair with the highest work of separation less the cost of its two cuts, which is the potential's less what the bare slabs gain in DFT. Band edges are those of the unstrained bulk crystals in HSE06, plus any spin–orbit shift from r²SCAN in VASP, lined up by the atoms' potentials in each slab's middle, and followed to the interface along any field there.", "check_against_measurements": {"summary": "The barriers were compared with published measurements on 249 pairs, whatever face was measured and with a pair's two barriers related by its measured gap, and were 0.45 eV off for electrons and 0.53 for holes (root mean square), with the largest misses on wide gaps. Their differences between two substrates under one metal beat predicting none, though for electrons only narrowly without the gaps of over 5 eV, but those between two metals on one substrate didn't: they were 0.44 eV off against 0.38, though 70% of those measured at 0.2 eV or more had the right sign. The works were compared with those of 62 pairs, mostly from liquid drops on ceramics or glass and then raised by 28% (the median by which the solid metals' calculated surface energies exceed their liquids' measured surface tensions), and were 0.76 J/m² too high on average, most of all on nitrides, SiC and diamond, and their differences were worse than predicting none (1.04 against 0.54 J/m²). The dipole is unchecked. Where two metals' barriers were calculated to differ by 0.65 eV or more, the measured difference was typically a third of that, so a ranking of metals is the calculation's, and may not hold in real contacts. The 25 electron barriers that were calculated at 0.6 eV or less, with 1.5 eV or more for holes, were 0.5 eV too low on average. About a fifth of the library was added after this comparison: most of its magnets, ordered alloys and semimetals, every crystal of over 24 atoms, and those with Pr, Nd or a noble gas. Eleven electron barriers with those metals, seven of them Cr's, were then 0.77 eV off, or 0.43 without Cr on BN, which was 2.2 eV too low. Three more were stopped unfinished.", "properties": {"electron barrier": {"bar": "missed, with an error in a change of substrate of 0.63 eV, against a bar of 0.40 and 1.31 for predicting no change", "least_change_taken_as_resolved": "0.65 eV"}, "hole barrier": {"bar": "missed, with an error in a change of substrate of 0.80 eV, against a bar of 0.40 and 1.71 for predicting no change", "least_change_taken_as_resolved": "0.8 eV"}}, "failed": {"a barrier's change between two metals on one substrate": "an error of 0.44 eV, against a bar of 0.40 and 0.38 for predicting no change", "work of separation": "an error in a change of 1.04 J/m², against a bar of 0.45 and 0.54 for predicting no change"}}, "known_limit": "Against measurements of liquid metals on crystals with a gap, this method's works of separation did worse than predicting no change. They are those of ideal, clean faces, and can be many times the measured ones, above all on diamond, SiC and nitrides.", "warnings": ["Nothing tests how far the two crystals would react in time, or whether this interface could be grown. Other faces, endings or oxygen contents can give very different values."], "substrate": {"formula": "AlN", "space_group": "P6_3mc", "lattice_lengths_A": [3.102, 3.102, 4.972], "face": "(11-20)", "cells_in_the_ending": 1, "outer_planes_before_relaxing": "Al₂N₂, Al₂N₂ at 1.6 Å", "on_the_relaxed_bare_face": "each element's outermost atom lies at a depth of 0.0 Å for N and 0.2 Å for Al", "hse06_gap_eV": 5.64, "r2scan_rvv10_gap_without_spin_orbit_coupling_eV": 4.88, "spin_orbit_coupling_included": false, "bare_ionisation_energy_eV": 6.85, "bare_electron_affinity_eV": 1.2}, "film": {"formula": "Pt", "space_group": "Fm-3m", "lattice_lengths_A": [3.935, 3.935, 3.935], "face": "(111)", "cells_in_the_ending": 1, "outer_planes_before_relaxing": "Pt, Pt at 2.3 Å", "note": "The lattice lengths are the unstrained crystal's, and the bare levels the strained film's.", "bare_work_function_eV": 5.85}, "fit": "4 cells of Pt(111) on 1 of AlN(11-20), with [1-21] along [0001], in 26.7 Å² and 72 atoms; the film is strained by +3.1% and −3.5% in the plane and +0.3% along its normal", "values": {"electron_barrier_eV": 3.42, "hole_barrier_eV": 2.23, "work_of_separation_J_per_m2": 2.93, "shortest_distance_across_A": 2.13, "interface_dipole_eV": 1.23}, "standard_errors": {}, "definitions": {"electron_barrier_eV": "The substrate's conduction edge less the Fermi level.", "hole_barrier_eV": "The Fermi level less the substrate's valence edge.", "work_of_separation_J_per_m2": "The energy to part the interface into two relaxed slabs, with the film still strained.", "shortest_distance_across_A": "The shortest distance between an atom of the substrate and one of the film.", "interface_dipole_eV": "How far joining raises the film's levels against the substrate's, from where a common vacuum level puts them."}, "search": ["the learned potential PET-MAD, with D3's dispersion, relaxed 32 placings, and has a work of separation of 2.94 J/m² for this one", "AlN ends, before relaxing and in one cell of its face, in Al₂N₂, Al₂N₂ at 1.6 Å"], "other_endings": [], "bonding": "shortest distance across 2.13 Å (Pt–N, the film's atom first); contacts within 1.17 times their covalent radii and 0.7 Å of both atoms' shortest: Pt–N 7.5 per nm² at 2.13 Å, Pt–Al 15.0 per nm² at 2.46–2.73 Å", "structure": {"cell_A": [[4.972, 0.0, 0.0], [0.0, 5.372, 0.0], [0.0, 0.0, 44.8]], "symbols": "Al Al N N Al Al N N Al Al N N Al Al N N Al Al N N Al Al N N Al Al N N Al Al N N Al Al N N Al Al N N Al Al N N Al Al N N Pt Pt Pt Pt Pt Pt Pt Pt Pt Pt Pt Pt Pt Pt Pt Pt Pt Pt Pt Pt Pt Pt Pt Pt", "substrate_atoms": 48, "positions_from_the_learned_potential_A": [[4.87, 0.73, 7.34], [2.38, 4.64, 7.34], [3.11, 0.9, 7.17], [0.62, 4.48, 7.17], [0.0, 3.57, 8.65], [2.49, 1.8, 8.65], [3.08, 3.58, 8.69], [0.59, 1.79, 8.69], [4.96, 0.89, 10.26], [2.48, 4.48, 10.26], [3.06, 0.91, 10.24], [0.58, 4.47, 10.24], [4.96, 3.58, 11.8], [2.48, 1.79, 11.8], [3.07, 3.58, 11.8], [0.58, 1.79, 11.8], [4.96, 0.9, 13.34], [2.48, 4.48, 13.34], [3.07, 0.9, 13.34], [0.58, 4.48, 13.34], [4.96, 3.58, 14.9], [2.48, 1.79, 14.9], [3.07, 3.58, 14.9], [0.58, 1.79, 14.9], [4.96, 0.9, 16.45], [2.48, 4.48, 16.45], [3.07, 0.9, 16.45], [0.58, 4.48, 16.45], [4.96, 3.58, 18.0], [2.48, 1.79, 18.0], [3.07, 3.58, 18.0], [0.58, 1.79, 18.0], [4.96, 0.9, 19.54], [2.48, 4.48, 19.54], [3.07, 0.89, 19.54], [0.58, 4.48, 19.54], [4.96, 3.58, 21.08], [2.48, 1.79, 21.08], [3.07, 3.58, 21.1], [0.58, 1.8, 21.1], [4.95, 0.89, 22.64], [2.47, 4.48, 22.64], [3.08, 0.87, 22.61], [0.6, 4.51, 22.61], [0.0, 3.61, 24.12], [2.49, 1.76, 24.12], [3.12, 3.51, 24.08], [0.64, 1.86, 24.08], [1.37, 0.66, 37.63], [2.2, 4.69, 35.34], [0.56, 2.01, 33.09], [1.42, 0.66, 30.84], [2.27, 4.7, 28.58], [0.58, 4.68, 26.27], [1.37, 3.35, 37.63], [2.2, 2.0, 35.34], [0.56, 4.69, 33.09], [1.41, 3.35, 30.83], [2.24, 2.03, 28.54], [0.51, 1.94, 26.2], [3.85, 2.01, 37.63], [4.69, 0.66, 35.34], [3.04, 3.35, 33.09], [3.89, 2.02, 30.83], [4.75, 0.67, 28.59], [3.06, 0.7, 26.27], [3.85, 4.69, 37.63], [4.69, 3.35, 35.34], [3.04, 0.66, 33.09], [3.91, 4.7, 30.84], [4.73, 3.34, 28.53], [3.0, 3.44, 26.2]], "relaxed_positions_A": [[4.87, 0.73, 7.34], [2.38, 4.64, 7.34], [3.11, 0.9, 7.17], [0.62, 4.48, 7.17], [0.0, 3.57, 8.65], [2.49, 1.8, 8.65], [3.08, 3.58, 8.69], [0.59, 1.79, 8.69], [4.96, 0.89, 10.26], [2.48, 4.48, 10.26], [3.06, 0.91, 10.24], [0.58, 4.47, 10.24], [4.96, 3.58, 11.8], [2.48, 1.79, 11.8], [3.07, 3.58, 11.8], [0.58, 1.79, 11.8], [4.96, 0.9, 13.34], [2.48, 4.48, 13.34], [3.07, 0.9, 13.34], [0.58, 4.48, 13.34], [4.96, 3.58, 14.9], [2.48, 1.79, 14.9], [3.07, 3.58, 14.9], [0.58, 1.79, 14.9], [4.96, 0.9, 16.45], [2.48, 4.48, 16.45], [3.07, 0.9, 16.45], [0.58, 4.48, 16.45], [4.96, 3.58, 18.0], [2.48, 1.79, 18.0], [3.07, 3.58, 18.0], [0.58, 1.79, 18.0], [4.97, 0.9, 19.55], [2.48, 4.48, 19.55], [3.07, 0.89, 19.55], [0.58, 4.48, 19.55], [4.97, 3.58, 21.09], [2.48, 1.79, 21.09], [3.07, 3.58, 21.1], [0.59, 1.8, 21.1], [4.97, 0.9, 22.66], [2.48, 4.47, 22.66], [3.09, 0.86, 22.62], [0.61, 4.51, 22.62], [0.02, 3.62, 24.14], [2.5, 1.75, 24.14], [3.14, 3.49, 24.1], [0.66, 1.88, 24.1], [1.33, 0.67, 37.64], [2.17, 4.7, 35.35], [0.52, 2.01, 33.1], [1.38, 0.67, 30.85], [2.23, 4.7, 28.6], [0.56, 4.66, 26.3], [1.33, 3.36, 37.64], [2.17, 2.01, 35.35], [0.52, 4.7, 33.1], [1.35, 3.35, 30.84], [2.19, 2.03, 28.56], [0.51, 1.92, 26.22], [3.82, 2.01, 37.64], [4.65, 0.67, 35.35], [3.01, 3.36, 33.1], [3.84, 2.02, 30.84], [4.71, 0.67, 28.6], [3.05, 0.71, 26.3], [3.82, 4.7, 37.64], [4.65, 3.36, 35.35], [3.01, 0.67, 33.1], [3.86, 4.7, 30.85], [4.68, 3.34, 28.56], [3.0, 3.45, 26.22]], "largest_force_eV_per_A": 0.03}, "run_times": ["structure search with the learned potential PET-MAD and D3 (72 atoms): 202 s on 16 vCPUs (AMD EPYC).", "r²SCAN+rVV10 potentials and edges of a bulk crystal in our DFT code (4 atoms): 4 s on 16 vCPUs (AMD EPYC).", "HSE06 band edges of a bulk crystal in our DFT code (4 atoms): 8 s on 16 vCPUs (Intel Xeon).", "r²SCAN+rVV10 relaxation of a slab in our DFT code, 3 runs (24 to 72 atoms): 23 to 129 s each on 16 vCPUs (AMD EPYC).", "r²SCAN+rVV10 single point of a slab in our DFT code, 3 runs (24 to 72 atoms): 22 to 134 s each on 16 vCPUs (AMD EPYC)."]}